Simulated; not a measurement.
{"series": "Paramagnetic pairs with Mg on a site of Si in 4H-SiC, at the charge 0", "what_changes": "its partner (a small v is a vacancy)", "about": "These values are gathered from the members' own records, and the series may have further members that aren't given here. A pair of members is compared in the methods that have both. The methods disagree on it if two put it in opposite orders, each by more than any stated margin, and it's otherwise too close to tell if one is within that margin. Signs are counted likewise. A percentage is null where the mean size is within the margin. Agreement between methods doesn't show that they're right.", "quantities": [{"quantity": "the principal hyperfine coupling of ¹³C, for the shell and along the axis where it's largest in HSE06, in MHz", "methods_and_checks": ["These are calculated by DFT in VASP, in HSE06, a dielectric-dependent PBE0, r²SCAN and PBEsol, all at HSE06's static structure, with no spin–orbit coupling. Even in the hybrids, a small isotropic part can be off by tens of per cent or more for that reason, as each record's tests on radicals show. Each cell has one k-point. For the same spin density a coupling goes as 1/S. Against measured couplings, HSE06's median error in size was 7% for nuclei other than transition-metal guests' own, which passed our check, and 39% for those, which missed it: d³ and d⁵ ions were too small, and the d⁷ and d⁸ ions of Co, Ni and Cu too large."], "members": [{"member": "Al_Si, S = 3/2", "note": "on the hexagonal site of Si and the quasi-cubic site of Si", "HSE06": 44.6, "DD-PBE0": 40.6, "r²SCAN": 57.0, "PBEsol": 32.2}, {"member": "As_Si, S = 1/2", "note": "on the quasi-cubic site of Si and the quasi-cubic site of Si", "HSE06": 154.0, "DD-PBE0": 137.0, "r²SCAN": 181.0, "PBEsol": 95.6}, {"member": "B_C, S = 1/2", "note": "on the hexagonal site of Si and the quasi-cubic site of C; never the lowest charge. In PBEsol this coupling differs between the one k-point and a mesh by 12% of the larger.", "HSE06": 134.0, "DD-PBE0": 114.0, "r²SCAN": 139.0, "PBEsol": 75.1}, {"member": "B_Si, S = 3/2", "note": "on the quasi-cubic site of Si and the quasi-cubic site of Si; another state is close", "HSE06": 53.0, "DD-PBE0": 49.0, "r²SCAN": 67.6, "PBEsol": 40.9}, {"member": "Be_Si, S = 1", "note": "on the hexagonal site of Si and the hexagonal site of Si; has opposed spins. In PBEsol this coupling differs between the one k-point and a mesh by 12% of the larger.", "HSE06": 64.8, "DD-PBE0": 56.9, "r²SCAN": 73.7, "PBEsol": 40.7}, {"member": "C_Si, S = 1", "note": "on the hexagonal site of Si and the quasi-cubic site of Si; another state is close", "HSE06": 107.0, "DD-PBE0": 101.0, "r²SCAN": 135.0, "PBEsol": 87.1}, {"member": "Cl_C, S = 1/2", "note": "on the hexagonal site of C and the quasi-cubic site of Si. In PBEsol this coupling differs between the one k-point and a mesh by 18% of the larger.", "HSE06": 32.4, "DD-PBE0": 32.0, "r²SCAN": 36.1, "PBEsol": 30.9}, {"member": "F_C, S = 1/2", "note": "on the hexagonal site of C and the quasi-cubic site of Si; never the lowest charge", "HSE06": 23.0, "DD-PBE0": 21.2, "r²SCAN": 28.1, "PBEsol": 16.2}, {"member": "F_i, S = 1/2", "note": "on the quasi-cubic site of Si", "HSE06": 174.0, "DD-PBE0": 158.0, "r²SCAN": 215.0, "PBEsol": 124.0}, {"member": "Ga_Si, S = 3/2", "note": "on the hexagonal site of Si and the quasi-cubic site of Si", "HSE06": 46.8, "DD-PBE0": 42.4, "r²SCAN": 58.9, "PBEsol": 34.1}, {"member": "H_i, S = 1/2", "note": "on the quasi-cubic site of Si", "HSE06": 133.0, "DD-PBE0": 115.0, "r²SCAN": 145.0, "PBEsol": 84.4}, {"member": "Mg_Si, S = 2", "note": "on the hexagonal site of Si and the quasi-cubic site of Si; another state is close", "HSE06": 36.9, "DD-PBE0": 33.4, "PBEsol": 26.6}, {"member": "N_C, S = 1/2", "note": "on the hexagonal site of C and the quasi-cubic site of Si", "HSE06": 149.0, "DD-PBE0": 131.0, "r²SCAN": 172.0, "PBEsol": 93.5}, {"member": "P_C, S = 1/2", "note": "on the quasi-cubic site of C and the quasi-cubic site of Si", "HSE06": 155.0, "DD-PBE0": 136.0, "r²SCAN": 181.0, "PBEsol": 97.3}, {"member": "P_Si, S = 1/2", "note": "on the quasi-cubic site of Si and the quasi-cubic site of Si", "HSE06": 153.0, "DD-PBE0": 135.0, "r²SCAN": 178.0, "PBEsol": 95.4}, {"member": "Sc_Si, S = 3/2", "note": "on the hexagonal site of Si and the quasi-cubic site of Si; another state is close", "HSE06": 50.0, "DD-PBE0": 46.2, "r²SCAN": 64.9, "PBEsol": 37.2}, {"member": "Ti_Si, S = 1", "note": "on the quasi-cubic site of Si and the quasi-cubic site of Si; another state is close; the PAW file's error in its metal's a is large", "HSE06": 68.4, "DD-PBE0": 60.6, "r²SCAN": 79.2, "PBEsol": 44.1}, {"member": "V_Si, S = 1/2", "note": "on the hexagonal site of Si and the quasi-cubic site of Si; averaged over more symmetry than its spin has in this cell", "HSE06": 130.0, "DD-PBE0": 114.0, "r²SCAN": 145.0, "PBEsol": 84.1}]}, {"quantity": "the principal hyperfine coupling of ²⁹Si, for the shell and along the axis where it's largest in HSE06, in MHz", "methods_and_checks": ["These are calculated by DFT in VASP, in HSE06, a dielectric-dependent PBE0, r²SCAN and PBEsol, all at HSE06's static structure, with no spin–orbit coupling. Even in the hybrids, a small isotropic part can be off by tens of per cent or more for that reason, as each record's tests on radicals show. Each cell has one k-point. For the same spin density a coupling goes as 1/S. Against measured couplings, HSE06's median error in size was 7% for nuclei other than transition-metal guests' own, which passed our check, and 39% for those, which missed it: d³ and d⁵ ions were too small, and the d⁷ and d⁸ ions of Co, Ni and Cu too large."], "members": [{"member": "Al_Si, S = 3/2", "note": "on the hexagonal site of Si and the quasi-cubic site of Si", "HSE06": 10.1, "DD-PBE0": 9.02, "r²SCAN": 9.53, "PBEsol": 6.48}, {"member": "As_Si, S = 1/2", "note": "on the quasi-cubic site of Si and the quasi-cubic site of Si", "HSE06": 31.4, "DD-PBE0": 27.4, "r²SCAN": 28.7, "PBEsol": 16.6}, {"member": "B_C, S = 1/2", "note": "on the hexagonal site of Si and the quasi-cubic site of C; never the lowest charge", "HSE06": 29.3, "DD-PBE0": 24.6, "r²SCAN": 25.5, "PBEsol": 14.5}, {"member": "B_Si, S = 3/2", "note": "on the quasi-cubic site of Si and the quasi-cubic site of Si; another state is close. In PBEsol this coupling differs between the one k-point and a mesh by 20% of the larger.", "HSE06": 12.5, "DD-PBE0": 11.4, "r²SCAN": 12.0, "PBEsol": 8.92}, {"member": "Be_Si, S = 1", "note": "on the hexagonal site of Si and the hexagonal site of Si; has opposed spins. In PBEsol this coupling differs between the one k-point and a mesh by 24% of the larger.", "HSE06": 19.2, "DD-PBE0": 16.0, "r²SCAN": 17.4, "PBEsol": 9.82}, {"member": "C_Si, S = 1", "note": "on the hexagonal site of Si and the quasi-cubic site of Si; another state is close", "HSE06": 29.7, "DD-PBE0": 26.1, "r²SCAN": 28.4, "PBEsol": 19.2}, {"member": "Cl_C, S = 1/2", "note": "on the hexagonal site of C and the quasi-cubic site of Si", "HSE06": -206.0, "DD-PBE0": -191.0, "r²SCAN": -222.0, "PBEsol": -161.0}, {"member": "F_C, S = 1/2", "note": "on the hexagonal site of C and the quasi-cubic site of Si; never the lowest charge", "HSE06": -437.0, "DD-PBE0": -409.0, "r²SCAN": -489.0, "PBEsol": -347.0}, {"member": "F_i, S = 1/2", "note": "on the quasi-cubic site of Si", "HSE06": 30.4, "DD-PBE0": 26.8, "r²SCAN": 28.1, "PBEsol": 18.0}, {"member": "Ga_Si, S = 3/2", "note": "on the hexagonal site of Si and the quasi-cubic site of Si. In PBEsol this coupling differs between the one k-point and a mesh by 15% of the larger.", "HSE06": 11.2, "DD-PBE0": 10.1, "r²SCAN": 10.8, "PBEsol": 7.64}, {"member": "H_i, S = 1/2", "note": "on the quasi-cubic site of Si. In PBEsol this coupling differs between the one k-point and a mesh by 14% of the larger.", "HSE06": 33.2, "DD-PBE0": 28.0, "r²SCAN": 28.6, "PBEsol": 17.8}, {"member": "Mg_Si, S = 2", "note": "on the hexagonal site of Si and the quasi-cubic site of Si; another state is close", "HSE06": 14.0, "DD-PBE0": 12.0, "r²SCAN": 12.5, "PBEsol": 8.41}, {"member": "N_C, S = 1/2", "note": "on the hexagonal site of C and the quasi-cubic site of Si", "HSE06": 30.3, "DD-PBE0": 26.3, "r²SCAN": 27.4, "PBEsol": 17.8}, {"member": "P_C, S = 1/2", "note": "on the quasi-cubic site of C and the quasi-cubic site of Si", "HSE06": 30.3, "DD-PBE0": 26.2, "r²SCAN": 27.7, "PBEsol": 17.5}, {"member": "P_Si, S = 1/2", "note": "on the quasi-cubic site of Si and the quasi-cubic site of Si", "HSE06": 32.0, "DD-PBE0": 27.7, "r²SCAN": 28.7, "PBEsol": 17.8}, {"member": "Sc_Si, S = 3/2", "note": "on the hexagonal site of Si and the quasi-cubic site of Si; another state is close", "HSE06": 10.2, "DD-PBE0": 9.13, "r²SCAN": 9.66, "PBEsol": 6.68}, {"member": "Ti_Si, S = 1", "note": "on the quasi-cubic site of Si and the quasi-cubic site of Si; another state is close; the PAW file's error in its metal's a is large", "HSE06": 15.7, "DD-PBE0": 13.8, "r²SCAN": 14.5, "PBEsol": 9.58}, {"member": "V_Si, S = 1/2", "note": "on the hexagonal site of Si and the quasi-cubic site of Si; averaged over more symmetry than its spin has in this cell. In PBEsol this coupling differs between the one k-point and a mesh by 14% of the larger.", "HSE06": 28.7, "DD-PBE0": 24.3, "r²SCAN": 25.7, "PBEsol": 16.2}], "agreement": {"margin": 1.0, "all methods": {"on_each_member's_sign": {"agree": 18, "disagree": 0}, "on_each_pair's_order": {"agree": 119, "disagree": 4, "too_close_to_tell": 30}}, "DD-PBE0 against HSE06": {"on_each_member's_sign": {"agree": 18, "disagree": 0}, "on_each_pair's_order": {"agree": 134, "disagree": 0, "too_close_to_tell": 19}, "mean_difference": -0.353, "mean_absolute_difference_as_percent_of_the_mean_size": 9.1, "mean_absolute_difference_in_changes_between_members_as_percent_of_their_mean_size": 8.0}, "r²SCAN against HSE06": {"on_each_member's_sign": {"agree": 18, "disagree": 0}, "on_each_pair's_order": {"agree": 127, "disagree": 0, "too_close_to_tell": 26}, "mean_difference": -5.61, "mean_absolute_difference_as_percent_of_the_mean_size": 10.0, "mean_absolute_difference_in_changes_between_members_as_percent_of_their_mean_size": 9.9}, "PBEsol against HSE06": {"on_each_member's_sign": {"agree": 18, "disagree": 0}, "on_each_pair's_order": {"agree": 120, "disagree": 4, "too_close_to_tell": 29}, "mean_difference": -1.13, "mean_absolute_difference_as_percent_of_the_mean_size": 28.7, "mean_absolute_difference_in_changes_between_members_as_percent_of_their_mean_size": 25.2}}}]}